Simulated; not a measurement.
{"material": "Pbca ZnAs(010) on Fm-3m HgF₂(110)", "family": "junctions of semiconductors and insulators", "design": {"substrate": "HgF2", "film": "ZnAs", "fit": 1}, "method": "One abrupt interface between two stoichiometric slabs in vacuum, at 0 K, with the film strained to the substrate. Indices are on the axes of each space group's standard setting. Each crystal was relaxed beforehand in r²SCAN+rVV10 in VASP. The learned potential PET-MAD ranked its faces and endings, and with D3 chose the arrangement, and but for magnetic metals and some other magnets set the film's thinning and inner displacements and each slab's far face, which DFT holds as they are. r²SCAN+rVV10 in our DFT code (PAW, 480 eV, dipole correction) relaxed up to 6 Å on each side of the interface, and the same atoms of each slab alone, for up to three pairs of endings. The values are those of the pair with the highest work of separation less the cost of its two cuts, which is the potential's less what the bare slabs gain in DFT. Band edges are those of the unstrained bulk crystals in HSE06, plus any spin–orbit shift, lined up by the atoms' potentials in each slab's middle, and followed to the interface along any field there. The spin–orbit shifts of HgF₂ and ZnAs are from r²SCAN in VASP.", "check_against_measurements": {"summary": "The valence offsets were compared with published measurements on 103 pairs, whatever face was measured, and the conduction offsets on 40, many of them derived from measured gaps. They were 0.91 and 0.93 eV off (root mean square). Half of the valence offsets were within 0.38 eV, but 19 missed by over 1 eV, and the worst by 3.9 eV. Sorted afterwards, those with a face that is said to be made neutral by a partly filled plane, or with a warning of a field, did no better than predicting no change, and those with a gap of over 6 eV were about 1.2 eV off. The work and the dipole are unchecked. About a fifth of the library was added after this comparison: most of its magnets, ordered alloys and semimetals, every crystal of over 24 atoms, and those with Pr, Nd or a noble gas.", "properties": {"valence offset": {"bar": "missed, with a mean error in a change of 0.92 eV, against a bar of 0.35 and 1.76 for predicting no change", "least_change_taken_as_resolved": "0.95 eV"}, "conduction offset": {"bar": "missed, with a mean error in a change of 0.70 eV, against a bar of 0.35 and 1.42 for predicting no change", "least_change_taken_as_resolved": "0.95 eV"}}}, "known_limit": "Our DFT code often warns that a k-mesh, which is shifted off Γ, lacks the crystal's symmetry. For 107 bulk crystals with that warning, the HSE06 gaps were within 0.1 eV of VASP's. Its effect on the slabs is untested.", "warnings": ["Nothing tests how far the two crystals would react in time, or whether this interface could be grown. Other faces, endings or oxygen contents can give very different values."], "caution": "Some of these results are doubtful; see the notes after them.", "substrate": {"formula": "HgF2", "space_group": "Fm-3m", "lattice_lengths_A": [5.54, 5.54, 5.54], "face": "(110)", "cells_in_the_ending": 1, "outer_planes_before_relaxing": "HgF₂, HgF₂ at 2.0 Å", "on_the_relaxed_bare_face": "each element's outermost atom lies at a depth of 0.0 Å for F and 0.1 Å for Hg", "hse06_gap_eV": 2.48, "r2scan_rvv10_gap_without_spin_orbit_coupling_eV": 1.44, "spin_orbit_coupling_included": true, "bare_ionisation_energy_eV": 8.31, "bare_electron_affinity_eV": 5.83}, "film": {"formula": "ZnAs", "space_group": "Pbca", "lattice_lengths_A": [5.661, 7.215, 7.531], "face": "(010)", "cells_in_the_ending": 1, "outer_planes_before_relaxing": "Zn₂, As₂ at 0.3 Å, As₂ at 1.4 Å, Zn₂ at 1.7 Å", "on_the_relaxed_bare_face": "each element's outermost atom lies at a depth of 0.0 Å for As and 0.7 Å for Zn", "note": "The lattice lengths are the unstrained crystal's, and the bare levels the strained film's.", "hse06_gap_eV": 0.91, "r2scan_rvv10_gap_without_spin_orbit_coupling_eV": 0.78, "spin_orbit_coupling_included": true, "bare_ionisation_energy_eV": 4.85, "bare_electron_affinity_eV": 3.94}, "fit": "1 cell of ZnAs(010) on 2 of HgF₂(110), with [100] along [001], in 43.4 Å² and 128 atoms; the film is strained by +4.0% and −2.1% in the plane and −0.1% along its normal", "values": {"valence_offset_eV": null, "conduction_offset_eV": null, "work_of_separation_J_per_m2": 1.66, "shortest_distance_across_A": 1.96, "interface_dipole_eV": null, "alignment": null}, "standard_errors": {"valence_offset_eV": null, "conduction_offset_eV": null, "interface_dipole_eV": null}, "definitions": {"valence_offset_eV": "The film's valence edge less the substrate's.", "conduction_offset_eV": "The film's conduction edge less the substrate's.", "work_of_separation_J_per_m2": "The energy to part the interface into two relaxed slabs, with the film still strained.", "shortest_distance_across_A": "The shortest distance between an atom of the substrate and one of the film.", "interface_dipole_eV": "How far joining raises the film's levels against the substrate's, from where a common vacuum level puts them.", "standard_errors": "Rough allowances for tied endings, a field in a slab, charge in r²SCAN's bands or a semimetal's gap on the k-mesh. They aren't statistical, and leave out the method's own error."}, "search": ["the learned potential PET-MAD, with D3's dispersion, relaxed 32 placings, and has a work of separation of 1.69 J/m² for this one", "HgF₂ ends, before relaxing and in one cell of its face, in HgF₂, HgF₂ at 2.0 Å", "ZnAs ends, before relaxing and in one cell of its face, in Zn₂, As₂ at 0.3 Å, As₂ at 1.4 Å, Zn₂ at 1.7 Å"], "other_endings": [], "bonding": "shortest distance across 1.96 Å (Zn–F, the film's atom first); contacts within 1.17 times their covalent radii and 0.7 Å of both atoms' shortest: Zn–F 11.5 per nm² at 1.96–2.02 Å, As–Hg 4.6 per nm² at 2.47–2.54 Å", "structure": {"cell_A": [[0.0, 5.54, 0.0], [-7.835, 0.0, 0.0], [0.0, 0.0, 60.48]], "symbols": "Hg F F Hg F F Hg F F Hg F F Hg F F Hg F F Hg F F Hg F F Hg F F Hg F F Hg F F Hg F F Hg F F Hg F F Hg F F Hg F F Hg F F Hg F F Hg F F Hg F F Hg F F Hg F F Hg F F Hg F F Zn Zn As As As As Zn Zn Zn Zn As As As As Zn Zn Zn Zn As As As As Zn Zn Zn Zn As As As As Zn Zn Zn Zn As As As As Zn Zn Zn Zn As As As As Zn Zn Zn Zn As As As As Zn Zn", "substrate_atoms": 72, "positions_from_the_learned_potential_A": [[-1.96, 2.77, 6.9], [-4.31, 4.1, 6.79], [-3.53, 1.44, 6.78], [-3.92, 5.53, 8.84], [-1.77, 1.33, 8.91], [-2.15, 4.19, 8.92], [-1.96, 2.77, 10.87], [-3.99, 4.15, 10.87], [-3.85, 1.4, 10.87], [-3.92, 0.0, 12.82], [-1.96, 1.38, 12.82], [-1.96, 4.16, 12.82], [-1.96, 2.77, 14.78], [-3.92, 4.16, 14.78], [-3.92, 1.38, 14.78], [-3.92, 5.54, 16.74], [-1.96, 1.38, 16.74], [-1.96, 4.16, 16.74], [-1.96, 2.77, 18.7], [-3.92, 4.16, 18.7], [-3.92, 1.38, 18.7], [-3.92, 0.0, 20.66], [-1.96, 1.38, 20.66], [-1.96, 4.16, 20.66], [-1.96, 2.77, 22.61], [-3.92, 4.16, 22.61], [-3.92, 1.38, 22.61], [-3.93, 5.52, 24.57], [-1.8, 1.52, 24.72], [-1.97, 4.28, 24.5], [-2.09, 3.03, 26.47], [-4.1, 4.05, 26.41], [-3.77, 1.33, 26.73], [-2.57, 0.79, 28.62], [-1.44, 5.33, 26.93], [-2.63, 3.84, 28.86], [-5.88, 2.77, 6.9], [-0.39, 4.1, 6.79], [-7.45, 1.44, 6.78], [-0.0, 5.53, 8.84], [-5.69, 1.33, 8.91], [-6.07, 4.19, 8.92], [-5.87, 2.77, 10.87], [-0.07, 4.15, 10.87], [-7.76, 1.4, 10.87], [0.0, 0.0, 12.82], [-5.88, 1.38, 12.82], [-5.88, 4.16, 12.82], [-5.88, 2.77, 14.78], [0.0, 4.16, 14.78], [-7.83, 1.38, 14.78], [0.0, 5.54, 16.74], [-5.88, 1.38, 16.74], [-5.88, 4.16, 16.74], [-5.88, 2.77, 18.7], [0.0, 4.16, 18.7], [0.0, 1.38, 18.7], [0.0, 0.0, 20.66], [-5.88, 1.38, 20.66], [-5.88, 4.16, 20.66], [-5.88, 2.77, 22.61], [0.0, 4.16, 22.61], [0.0, 1.38, 22.61], [-7.83, 0.03, 24.57], [-5.78, 1.28, 24.51], [-6.15, 3.99, 24.69], [-5.77, 2.52, 26.5], [-0.01, 2.82, 27.35], [-6.65, 0.27, 26.75], [-7.54, 4.92, 28.5], [-5.32, 2.12, 29.07], [-4.93, 5.06, 29.17], [-0.01, 1.55, 53.01], [-1.95, 4.32, 53.01], [-6.1, 3.14, 53.7], [-3.7, 0.37, 53.7], [-7.48, 4.67, 52.36], [-2.31, 1.9, 52.36], [-5.49, 1.11, 52.12], [-4.3, 3.88, 52.12], [-0.06, 3.72, 50.11], [-1.91, 0.96, 50.11], [-6.05, 1.89, 49.84], [-3.74, 4.66, 49.84], [-7.65, 0.38, 48.8], [-2.15, 3.16, 48.79], [-5.81, 4.12, 48.53], [-3.98, 1.33, 48.52], [-0.06, 1.33, 46.53], [-1.89, 4.11, 46.52], [-6.07, 3.16, 46.26], [-3.73, 0.38, 46.26], [-7.65, 4.66, 45.19], [-2.15, 1.89, 45.19], [-5.82, 0.95, 44.92], [-4.0, 3.7, 44.92], [-0.08, 3.7, 42.93], [-1.9, 0.95, 42.93], [-6.07, 1.9, 42.65], [-3.73, 4.66, 42.66], [-7.65, 0.38, 41.59], [-2.15, 3.16, 41.58], [-5.81, 4.12, 41.32], [-3.98, 1.33, 41.32], [-0.06, 1.33, 39.33], [-1.89, 4.11, 39.32], [-6.07, 3.16, 39.06], [-3.73, 0.38, 39.05], [-7.65, 4.66, 37.98], [-2.15, 1.89, 37.99], [-5.82, 0.95, 37.71], [-4.0, 3.7, 37.71], [-0.08, 3.7, 35.72], [-1.9, 0.95, 35.72], [-6.07, 1.9, 35.45], [-3.73, 4.66, 35.45], [-7.65, 0.39, 34.39], [-2.14, 3.15, 34.38], [-5.82, 4.12, 34.1], [-3.98, 1.37, 34.19], [-7.78, 1.38, 32.1], [-2.16, 4.05, 32.04], [-6.06, 3.17, 31.83], [-3.78, 0.34, 32.02], [-7.73, 4.7, 30.95], [-2.23, 1.8, 30.93], [-5.68, 0.79, 30.51], [-4.16, 3.46, 30.01]], "relaxed_positions_A": [[-1.96, 2.77, 6.9], [-4.31, 4.1, 6.79], [-3.53, 1.44, 6.78], [-3.92, 5.53, 8.84], [-1.77, 1.33, 8.91], [-2.15, 4.19, 8.92], [-1.96, 2.77, 10.87], [-3.99, 4.15, 10.87], [-3.85, 1.4, 10.87], [-3.92, 0.0, 12.82], [-1.96, 1.38, 12.82], [-1.96, 4.16, 12.82], [-1.96, 2.77, 14.78], [-3.92, 4.16, 14.78], [-3.92, 1.38, 14.78], [-3.92, 5.54, 16.74], [-1.96, 1.38, 16.74], [-1.96, 4.16, 16.74], [-1.96, 2.77, 18.7], [-3.92, 4.16, 18.7], [-3.92, 1.38, 18.7], [-3.92, 0.0, 20.66], [-1.96, 1.38, 20.66], [-1.96, 4.16, 20.66], [-1.96, 2.77, 22.61], [-3.92, 4.16, 22.61], [-3.92, 1.38, 22.61], [-3.89, 5.54, 24.58], [-1.81, 1.52, 24.68], [-1.96, 4.26, 24.46], [-2.1, 3.01, 26.47], [-4.1, 4.03, 26.32], [-3.77, 1.3, 26.66], [-2.51, 0.76, 28.61], [-1.44, 5.35, 26.84], [-2.65, 3.81, 28.73], [-5.88, 2.77, 6.9], [-0.39, 4.1, 6.79], [-7.45, 1.44, 6.78], [-0.0, 5.53, 8.84], [-5.69, 1.33, 8.91], [-6.07, 4.19, 8.92], [-5.87, 2.77, 10.87], [-0.07, 4.15, 10.87], [-7.76, 1.4, 10.87], [0.0, 0.0, 12.82], [-5.88, 1.38, 12.82], [-5.88, 4.16, 12.82], [-5.88, 2.77, 14.78], [0.0, 4.16, 14.78], [-7.83, 1.38, 14.78], [0.0, 5.54, 16.74], [-5.88, 1.38, 16.74], [-5.88, 4.16, 16.74], [-5.88, 2.77, 18.7], [0.0, 4.16, 18.7], [0.0, 1.38, 18.7], [0.0, 0.0, 20.66], [-5.88, 1.38, 20.66], [-5.88, 4.16, 20.66], [-5.88, 2.77, 22.61], [0.0, 4.16, 22.61], [0.0, 1.38, 22.61], [-7.83, 0.01, 24.6], [-5.79, 1.24, 24.47], [-6.19, 3.92, 24.68], [-5.76, 2.48, 26.5], [-0.01, 2.81, 27.28], [-6.66, 0.24, 26.71], [-7.54, 4.93, 28.48], [-5.34, 2.15, 28.97], [-4.93, 5.06, 29.1], [-0.0, 1.56, 52.99], [-1.95, 4.33, 52.98], [-6.1, 3.15, 53.67], [-3.69, 0.38, 53.67], [-7.48, 4.67, 52.33], [-2.31, 1.91, 52.33], [-5.49, 1.12, 52.09], [-4.29, 3.89, 52.09], [-0.05, 3.72, 50.08], [-1.9, 0.97, 50.08], [-6.04, 1.9, 49.81], [-3.74, 4.67, 49.81], [-7.64, 0.39, 48.77], [-2.15, 3.17, 48.76], [-5.8, 4.12, 48.5], [-3.98, 1.34, 48.49], [-0.06, 1.34, 46.5], [-1.89, 4.12, 46.49], [-6.07, 3.17, 46.24], [-3.73, 0.39, 46.23], [-7.65, 4.67, 45.16], [-2.15, 1.9, 45.16], [-5.81, 0.96, 44.89], [-4.0, 3.71, 44.89], [-0.08, 3.71, 42.9], [-1.89, 0.96, 42.9], [-6.07, 1.9, 42.63], [-3.73, 4.66, 42.63], [-7.64, 0.39, 41.56], [-2.15, 3.17, 41.55], [-5.8, 4.12, 41.3], [-3.98, 1.34, 41.29], [-0.06, 1.34, 39.3], [-1.89, 4.12, 39.29], [-6.07, 3.17, 39.03], [-3.73, 0.39, 39.02], [-7.65, 4.67, 37.96], [-2.15, 1.9, 37.96], [-5.81, 0.96, 37.69], [-4.0, 3.71, 37.69], [-0.08, 3.71, 35.69], [-1.89, 0.96, 35.69], [-6.07, 1.9, 35.42], [-3.73, 4.66, 35.43], [-7.65, 0.4, 34.36], [-2.14, 3.16, 34.35], [-5.81, 4.12, 34.06], [-3.98, 1.38, 34.16], [-7.77, 1.39, 32.06], [-2.15, 4.07, 32.01], [-6.05, 3.16, 31.79], [-3.78, 0.35, 31.99], [-7.72, 4.71, 30.94], [-2.23, 1.83, 30.89], [-5.65, 0.82, 30.45], [-4.16, 3.46, 29.95]], "largest_force_eV_per_A": 0.037}, "notes_on_the_results": {"warnings": ["The joined cell has rearranged, moving an atom of F in HgF₂ by 2.3 Å, and another search could end elsewhere.", "The crystals have begun to react or mix, and the values include that. These atoms have lost at least half of their shortest bonds to their own crystal, and are bonded to the other: 1 F of HgF₂ (from Hg to Zn).", "The comparison with measurements had no search of the whole zone, and took every spin–orbit shift from r²SCAN, so it doesn't test how the edges of ZnAs are found here."], "why_null": "Values of valence_offset_eV, conduction_offset_eV, interface_dipole_eV and alignment that aren't known to be sound are left out."}, "run_times": ["structure search with the learned potential PET-MAD and D3 (128 atoms): 583 s on 16 vCPUs (AMD EPYC).", "r²SCAN+rVV10 potentials and edges of a bulk crystal in our DFT code, 2 runs (3 to 16 atoms): 5 to 7 s each on 16 vCPUs (AMD EPYC).", "HSE06 band edges of a bulk crystal in our DFT code, 2 runs (3 to 16 atoms): 7 to 13 s each on 16 vCPUs (AMD EPYC).", "r²SCAN+rVV10 relaxation of a slab in our DFT code, 3 runs (56 to 128 atoms): 83 to 440 s each on 16 vCPUs (Intel Xeon).", "r²SCAN+rVV10 single point of a slab in our DFT code, 3 runs (56 to 128 atoms): 63 to 257 s each on 16 vCPUs (Intel Xeon).", "HSE06 band edges of HgF₂, at listed points and over the zone, in our DFT code (3 atoms): 9 s on 16 vCPUs (AMD EPYC).", "HSE06 band edges of ZnAs, at listed points and over the zone, in our DFT code (16 atoms): 15 s on 16 vCPUs (AMD EPYC)."]}